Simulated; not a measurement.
{"reaction": "GeCl4 + N2H4 → GeCl3NHNH2 + HCl", "what": "Protolysis in the gas: the NH2NH of N2H4 takes the place of Cl on Ge, and that leaves with its H.", "about": "One reaction of two uncharged molecules in the gas. The first is a precursor for atomic layer or chemical vapour deposition, a fragment of one or the product of its earlier exchanges, and the other a co-reactant, etchant, by-product or radical that it may meet. Such reactions run where doses overlap, and are only analogues of those on a surface. The reaction was listed by rule, so the same pair may react faster in another way, and its molecules may never have been made. Each is taken as a monomer, though some, such as BH3 and many of Al's, dimerise. Formulas show which atoms are joined, and no multiple bonds.", "method": {"program": "PySCF 2.15.1, in Gaussian basis sets with density fitting. Elements beyond Kr have scalar-relativistic core potentials, and lighter ones no relativity.", "search": "The learned potential OrbMol-v2 searched each molecule's shapes, conformers and spins. It sought the path from random guesses with the bonds half made, and by drawing the free molecules together, and followed each saddle down on both sides. Isomers of one complex are taken to interconvert freely.", "structures": "The lowest few forms of each molecule and the lowest path's saddles were relaxed in ωB97X-D3(BJ), in def2-TZVP with def2-SVP on C and H. So were that path's intermediates, and the reactants' complex and the deepest one where the potential binds them by over 34 kJ/mol, in one whole spin. That functional also gave the harmonic vibrations (by finite differences), the dipoles, the Mayer bond orders and the Hirshfeld charges, whose free atoms are spherical, spin-restricted Hartree–Fock ones.", "energies": "Single points on those structures in def2-TZVPD, with no counterpoise correction. ωB97M-V is the main method, and each molecule has the spin that is lowest in it. Open shells are unrestricted, and so is a singlet saddle, pair's complex or molecule with a partly filled d shell, where ωB97X-D3(BJ) finds that lower. Those states were tested for stability only in that functional, from which the others start. The d⁰ molecules of Cr, Ru and Os were tested too, unless a doubt says otherwise, but are taken as open shells only where all four functionals prefer that by 8 kJ/mol or more, since exact exchange favours it. Other singlet molecules are restricted and untested. r²SCAN has no exact exchange, and usually puts barriers too low. Spin–orbit coupling is left out, but for the levels of free O, OH and halogen atoms, which are from separate first-order PBE0 runs in our DFT code.", "CCSD(T)": "On restricted Hartree–Fock orbitals with a frozen core, in def2-TZVPP, plus MP2's change on going to def2-QZVPP. It isn't extrapolated to a complete basis. Transition metals' outer s and p shells, and the d shells of Ga to Br and In to I, are correlated in these valence bases with no counterpoise correction, which overbinds their saddles and complexes (by up to 26 kJ/mol, or 39%, in a few tests in MP2).", "thermal_terms": "Ideal gases at 1 bar, of rigid rotors with unscaled harmonic vibrations, each in one conformer. The entropy of modes under about 100 cm⁻¹ is damped by Grimme's formula. All the methods share these terms.", "rates": "Transition-state theory from the free reactants over each saddle, with Eckart's tunnelling. That is in series with their meeting, as hard spheres 5 Å across, and with the products' parting, by detailed balance with such a meeting (or for a single product, with its falling apart at kT/h). They're forward rates, in the limit of high pressure, with any complex in a steady state. An error of 10 kJ/mol changes one eightfold at 300 °C. The shared entropies' error can be tenfold too, and isn't in the spread."}, "known_errors": ["Against measurements on small molecules, ωB97M-V missed three of our five marks. Its reaction enthalpies are off by 7 kJ/mol on average (8%) in 27 cases with no transition metal, which passed, and by 20 (24%) in 14 with one, which missed. Its 16 rates of abstraction are off threefold on average, which passed. Its 12 other rates are off twentyfold, and their changes between like cases by 106%, which missed. The worst are its only two of transition metals: Ti(NMe2)4 with NH3 is ten million times too slow, for no known reason, and Fe(CO)4 with H2, which changes spin, 20,000 times too fast. Its 20 activation energies are off by 7 kJ/mol (42%), which missed. In that order CCSD(T), which lacks that Ti case, is off by 6%, 16%, elevenfold, eightfold and 21%. Four more cases have no calculated rate. Nearly all the rates are of silanes and germanes, and none is of Mo, W, Ru, Rh or Ir, nor of an exchange between centres, a silylation, an addition to an oxo or a transfer of O.", "In 47 random cases with a rate, most of them small, a separate search from other random starts gave one over ten times higher in 1 (2%), by 300,000 times, and over ten times lower in 2.", "DFT refines only the potential's lowest saddle for a stage, unless that fails. "], "molecules": {"GeCl4": {"spin": "singlet", "reacting_bonds": ["Ge–Cl 2.11 Å, order 1.12"], "charges_e": ["Ge +0.42"], "dipole_D": 0.0, "symmetry_number": 12}, "N2H4": {"spin": "singlet", "reacting_bonds": ["H–N 1.02 Å, order 0.99"], "dipole_D": 2.04, "symmetry_number": 2}, "GeCl3NHNH2": {"spin": "singlet", "reacting_bonds": ["Ge–N 1.80 Å, order 1.12; summed over that group's 2 donor atoms, 1.20"], "charges_e": ["Ge +0.45"], "dipole_D": 1.15, "symmetry_number": 1}, "HCl": {"spin": "singlet", "reacting_bonds": ["H–Cl 1.28 Å, order 0.99"], "dipole_D": 1.26, "symmetry_number": 1}}, "reaction_enthalpy_at_298_K_kJ_mol": {"ωB97M-V": 33.0, "PW6B95-D3(BJ)": 36.0, "PBE0-D3(BJ)": 34.0, "r²SCAN-D4": 31.2, "CCSD(T)": 29.0, "range": "7.0 kJ/mol, 21% of their mean size", "signs": "agree"}, "of_which_zero_point_kJ_mol": -11.6, "reaction_entropy_at_298_K_J_mol_K": 5.1, "ωB97M-V_reaction_free_energy_at_1_bar_kJ_mol": {"100 °C": 31.4, "200 °C": 31.1, "300 °C": 30.6, "400 °C": 30.0}, "paths": [{"whole_spin": "singlet", "tries": 240, "path": "The lowest found. A lower one may exist.", "stages": [{"saddle_between": "the reactants' complex and the products' complex, by descents in DFT", "imaginary_mode_cm-1": "163i", "enthalpy_over_the_free_reactants_at_298_K_kJ_mol": {"ωB97M-V": 48.5, "PW6B95-D3(BJ)": 52.2, "PBE0-D3(BJ)": 39.5, "r²SCAN-D4": 33.7, "CCSD(T)": 49.5, "range": "18.5 kJ/mol, 41% of their mean size", "signs": "agree"}, "of_which_zero_point_kJ_mol": -0.9, "entropy_at_298_K_J_mol_K": -153.5, "parting": ["Ge–Cl 3.12 Å, order 0.22", "H–N 1.15 Å, order 0.62"], "forming": ["Ge–N 1.91 Å, order 0.84; summed over that group's 2 donor atoms, 0.91", "H–Cl 1.69 Å, order 0.43"], "charge_on_the_first_reactants_atoms_e": -0.28, "structure_Å": "Cl 0.00 0.00 0.00; Ge 1.49 0.62 1.33; Cl 2.91 -0.98 1.39; Cl 0.94 1.06 3.30; Cl 0.24 3.41 0.71; N 2.84 1.89 -0.83; H 2.00 2.25 -1.28; H 2.96 0.92 -1.08; N 2.59 2.00 0.57; H 3.47 2.12 1.07; H 1.84 2.86 0.70"}], "lowest_complexes_found": [{"what": "the reactants' complex", "enthalpy_over_the_free_reactants_at_298_K_kJ_mol": {"ωB97M-V": -36.4, "PW6B95-D3(BJ)": -34.4, "PBE0-D3(BJ)": -40.6, "r²SCAN-D4": -45.5, "range": "11.1 kJ/mol, 28% of their mean size", "signs": "agree"}, "entropy_at_298_K_J_mol_K": -155.7, "parting": ["Ge–Cl 2.17 Å, order 0.97", "H–N 1.02 Å, order 0.98"], "forming": ["Ge–N 2.15 Å, order 0.52; summed over that group's 2 donor atoms, 0.55", "H–Cl 2.61 Å, order 0.04"], "charge_on_the_first_reactants_atoms_e": -0.26}]}], "rates": {"°C": [100, 200, 300, 400], "log10_rate_constant_cm3_per_molecule_and_s": {"ωB97M-V": [-21.3, -19.8, -18.8, -18.0], "PW6B95-D3(BJ)": [-21.8, -20.2, -19.1, -18.3], "PBE0-D3(BJ)": [-20.0, -18.8, -17.9, -17.3], "r²SCAN-D4": [-19.2, -18.1, -17.4, -16.9], "CCSD(T)": [-21.4, -19.9, -18.9, -18.1], "range": [2.6, 2.1, 1.7, 1.4]}, "ωB97M-V_log10_chance_per_collision": [-11.9, -10.4, -9.5, -8.8], "ωB97M-V_limited_at_300_°C_by": "a saddle", "ωB97M-V_tunnelling_factor_at_the_highest_saddle": [1.0, 1.0, 1.0, 1.0]}, "run_times": ["search over shapes, conformers and spins, with the learned potential OrbMol-v2, 4 runs (2 to 9 atoms): 10 to 26 s each on 4 vCPUs (AMD EPYC).", "ωB97X-D3(BJ) relaxations and vibrations, and single points in four functionals, in PySCF, 2 runs (5 to 9 atoms): 176 to 587 s each on 8 vCPUs (AMD EPYC).", "ωB97X-D3(BJ) relaxations and vibrations, and single points in four functionals, in PySCF, 2 runs (2 to 6 atoms): 8 to 35 s each on 4 vCPUs (AMD EPYC).", "search for a reaction's path, with the learned potential OrbMol-v2, 2 runs (11 atoms): 217 to 447 s each on 16 vCPUs (AMD EPYC).", "ωB97X-D3(BJ) saddle search and vibrations, and single points in four functionals, in PySCF (11 atoms): 1,969 s on 8 vCPUs (AMD EPYC).", "ωB97X-D3(BJ) relaxation of a complex, its vibrations, and single points in four functionals, in PySCF (11 atoms): 581 s on 8 vCPUs (AMD EPYC).", "CCSD(T) in a triple-zeta basis, and MP2 in that and a quadruple-zeta one, in PySCF, 2 runs (9 to 11 atoms): 851 to 2,117 s each on 16 vCPUs (AMD EPYC).", "CCSD(T) in a triple-zeta basis, and MP2 in that and a quadruple-zeta one, in PySCF (5 atoms): 247 s on 8 vCPUs (AMD EPYC).", "CCSD(T) in a triple-zeta basis, and MP2 in that and a quadruple-zeta one, in PySCF, 2 runs (2 to 6 atoms): 4 to 22 s each on 4 vCPUs (AMD EPYC)."]}